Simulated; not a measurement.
{"property": "nucleation of a metal on a surface: a small cluster, flat against heaped", "metal": "Nb", "atoms": 6, "substrate": "Al(111)", "series": ["Nb clusters on Al(111), by the number of atoms", "Clusters of 6 atoms on Al(111), by the metal", "Clusters of 6 Nb atoms, by the substrate"], "slab": "The slab was cut from the bulk crystal, and its lowest 32 atoms are held. Its cell has 64 atoms.", "method": "Plane-wave PAW DFT in our DFT code, with a dipole correction, a 3×3 k-mesh and 0.15 eV of Gaussian smearing, from which the energies are extrapolated to none. r²SCAN+rVV10 (cutoff 450 eV) chose the structures. RPBE (420 eV) and PBEsol (420 eV) relaxed those again wherever they give a value, with no wider search. Each of these has its own lattice constant. In our DFT code each final energy had a search for lower electronic states with collinear spins, which doesn't try every magnetic order. There is no spin–orbit, zero-point or thermal term, and no vibrations were calculated. The free atom is in each method's lowest state, which needn't be the real atom's.", "search": "The learned potentials PET-MAD-S v1.6.0 and PET-OMat-S v1.0.0 (with D3) relaxed 200 random, grown and altered starts, and any that split or came within 4.3 Å of its periodic image was dropped. r²SCAN+rVV10 at 450 eV on a 2×2 k-mesh shifted off Γ began to relax 12 of their low structures, and went on with 6, of which 4 had the full settings. A potential also chose some of the relaxations' steps, but every structure here ends on DFT's own forces (at most 0.06 eV/Å, or 0.08 in the other relaxed methods).", "definitions": "A cluster is heaped if an atom sits on top of others, or stands over 1.2 Å above one and clearly further from the slab, so an upright one counts. Any other is called flat, and can be tilted, puckered or even three-dimensional. Either may be a saddle. One under which a bond of the slab has parted counts apart, as reacted. Reactions, alloying and defects weren't searched for. But for their difference, the energies are of the lower of flat and heaped, and a positive binding is a gain.", "known_errors": "This method missed our own marks against measurements. In r²SCAN+rVV10, dimers' binding on metals had a median error of 47% (0.09 eV; always guessing the measured median gives 34%), too strong in 6 of 14, with the right sign in 10 of 11 changes over 0.1 eV. Lone atoms' binding, nearly all on metals, had a median error of 26% (0.53 eV; always guessing the measured median gives 15%), too strong in 21 of 26, with the right sign in 48 of 62 changes over 0.1 eV. Whether the flat cluster of six is the lower gave the observed wetting in 50 of 59 pairs, and wrongly said 'wets' in 9 and 'does not wet' in 0, while guessing that metals alone are wetted gets 50. No nitride, silica or passivated face was among these. A search of twice the effort from another seed, on 25 random pairs of this sort, ended over 0.1 eV lower for 8 of 129 structures and as much higher for 1 (by at most 1.2 eV, or 11% of that one's binding against free atoms). It found 6 forms that the first hadn't, and missed 3. With a denser mesh (and a metal one layer thicker) or a wider sheet, the binding per atom of 12 clusters of four against free atoms moved by at most 0.09 eV (2%). Heaped less flat moved by at most 0.11 eV (10% of its mean size), but for one case whose new search missed the lowest heap, by 2.0 eV.", "doubts": ["Some of these results are doubtful; see the notes after them."], "energies_eV": {"heaped less flat, for the whole cluster (positive if flat is lower)": {"r²SCAN+rVV10": 0.26, "RPBE": 0.11, "PBEsol": 0.24}, "binding per atom, against lone adatoms": {"r²SCAN+rVV10": 1.59, "RPBE": 1.5, "PBEsol": 1.71}, "binding of the last atom, against a lone adatom": {"r²SCAN+rVV10": 1.86, "RPBE": 1.73, "PBEsol": 1.99}, "energy per atom over the bulk metal": {"r²SCAN+rVV10": 1.52, "RPBE": 1.28, "PBEsol": 1.48}, "binding per atom, against free atoms": {"r²SCAN+rVV10": 5.24, "RPBE": 5.1, "PBEsol": 6.23}, "binding against two clusters, of 4 and 2 atoms": {"r²SCAN+rVV10": 1.63, "PBEsol": 1.5}, "binding against two clusters, of 3 and 3 atoms": {"r²SCAN+rVV10": 1.09, "RPBE": 0.7, "PBEsol": 1.04}}, "agreement_on_the_sign": {"heaped less flat, for the whole cluster (positive if flat is lower)": "all 3 methods agree", "binding per atom, against lone adatoms": "all 3 methods agree"}, "reacted_over_the_lowest_intact_in_r²SCAN+rVV10_eV": -3.92, "structures_in_r²SCAN+rVV10": {"surface_cell_ang": [[11.28, 0.0], [5.64, 9.77]], "flat": {"shape": "planar", "raised_atoms": 0, "distances_between_neighbours_ang": [2.29, 2.35, 2.56, 2.64, 2.74, 2.89, 2.93, 2.95, 2.96], "each_atom's_nearest_in_the_slab_ang": ["Al 2.72, Al 2.74, Al 2.85", "Al 2.62, Al 2.83, Al 2.83", "Al 2.75, Al 2.80, Al 2.87", "Al 2.69, Al 2.76, Al 2.97", "Al 2.63, Al 2.73, Al 2.75", "Al 2.64, Al 2.67, Al 2.85, Al 2.88"], "heights_over_the_clean_slab's_highest_atom_but_H_ang": [2.12, 2.1, 2.17, 2.23, 1.99, 2.03], "largest_move_of_a_slab_atom_but_H_ang": 0.61, "atoms'_Hirshfeld_moments_muB": [0.3, -0.1, -0.1, 0.0, 0.3, 0.3], "moment_of_the_cell_muB": 0.7, "work_function_eV": 3.65, "binding_within_the_cluster_lifted_off_and_frozen_eV": 17.17, "binding_of_that_frozen_cluster_to_the_slab_eV": 14.29, "distance_to_its_periodic_image_ang": 5.5, "atoms_from_its_middle_ang": ["Nb -0.28 -0.65 0.01", "Nb 0.78 1.68 -0.01", "Nb -1.96 1.75 0.06", "Nb 2.64 -0.18 0.13", "Nb -3.18 -0.18 -0.12", "Nb 2.00 -2.43 -0.07"], "nearest_slab_atoms_ang": ["Al -0.40 1.08 -2.26", "Al -3.19 1.21 -2.34", "Al 1.16 -1.17 -2.24", "Al 2.59 -3.84 -2.26", "Al 2.59 1.26 -2.15", "Al -4.54 -1.40 -2.15", "Al -1.78 -1.36 -2.17", "Al 3.96 -1.45 -1.95", "Al -1.62 3.57 -2.04", "Al 1.18 3.58 -2.07", "Al -0.18 -3.55 -1.54", "Al -5.91 1.00 -1.66"]}, "heaped": {"shape": "three-dimensional", "raised_atoms": 1, "distances_between_neighbours_ang": [2.45, 2.47, 2.5, 2.63, 2.65, 2.76, 2.79, 2.87, 2.89, 2.94, 3.28], "each_atom's_nearest_in_the_slab_ang": ["Al 2.65, Al 2.85, Al 2.86", "Al 2.62, Al 2.69, Al 3.02", "Al 2.65, Al 2.66, Al 2.75", "Al 2.62, Al 2.66, Al 2.95, Al 2.98", "Al 4.09", "Al 2.72, Al 2.73, Al 2.90, Al 3.05"], "heights_over_the_clean_slab's_highest_atom_but_H_ang": [2.07, 2.01, 2.03, 1.98, 3.82, 2.1], "largest_move_of_a_slab_atom_but_H_ang": 0.54, "atoms'_Hirshfeld_moments_muB": [0.2, 0.0, 0.3, 0.0, 0.0, 0.0], "moment_of_the_cell_muB": 0.6, "work_function_eV": 3.56, "binding_within_the_cluster_lifted_off_and_frozen_eV": 18.63, "binding_of_that_frozen_cluster_to_the_slab_eV": 12.57, "distance_to_its_periodic_image_ang": 6.4, "atoms_from_its_middle_ang": ["Nb 0.21 1.93 -0.26", "Nb -2.10 0.19 -0.33", "Nb 2.63 1.31 -0.31", "Nb 1.00 -0.90 -0.35", "Nb -0.48 -0.24 1.48", "Nb -1.26 -2.30 -0.23"], "nearest_slab_atoms_ang": ["Al -1.49 1.50 -2.52", "Al -0.47 -1.07 -2.53", "Al 1.25 1.10 -2.55", "Al 2.83 -1.06 -2.27", "Al 4.22 1.33 -2.45", "Al -3.12 -1.37 -2.26", "Al -1.74 -3.82 -2.46", "Al 2.49 3.58 -1.86", "Al -0.25 3.85 -2.32", "Al 1.06 -3.44 -1.85", "Al -4.28 1.25 -2.23"]}, "reacted": {"shape": "three-dimensional", "distances_between_neighbours_ang": [2.51, 2.53, 2.6, 2.63, 2.69, 2.89, 3.0, 3.01, 3.16, 3.38, 3.42], "each_atom's_nearest_in_the_slab_ang": ["Al 2.75, Al 2.78, Al 2.78, Al 2.80, Al 2.83, Al 2.84", "Al 2.67, Al 2.83, Al 2.86", "Al 2.73, Al 2.74, Al 2.76, Al 2.77, Al 2.79, Al 2.83", "Al 2.76, Al 2.84, Al 3.09", "Al 2.64, Al 2.70, Al 2.75, Al 2.88", "Al 2.65, Al 2.67, Al 2.95, Al 2.97"], "heights_over_the_clean_slab's_highest_atom_but_H_ang": [-0.05, 2.11, -0.09, 2.15, 2.05, 2.06], "slab_bonds_parted": {"Al–Al": 39}, "largest_move_of_a_slab_atom_but_H_ang": 2.91, "atoms'_Hirshfeld_moments_muB": [0.0, 0.0, 0.0, 0.0, 0.0, 0.0], "moment_of_the_cell_muB": 0.0, "work_function_eV": 3.79, "distance_to_its_periodic_image_ang": 6.7, "atoms_from_its_middle_ang": ["Nb -1.15 0.84 -1.42", "Nb -1.37 -1.06 0.74", "Nb 1.85 1.01 -1.46", "Nb 0.95 -0.04 0.77", "Nb 0.25 -2.97 0.68", "Nb -0.53 2.21 0.69"], "nearest_slab_atoms_ang": ["Al 0.31 -1.48 -1.50", "Al 2.10 2.56 0.85", "Al 0.38 3.33 -1.55", "Al -2.65 -1.67 -1.52", "Al -0.90 -4.04 -1.52", "Al 1.81 2.54 -3.73", "Al 1.83 -4.05 -1.28", "Al 4.60 0.85 -1.37", "Al 3.17 0.01 -3.68", "Al -3.93 0.82 -1.30", "Al -2.49 3.27 -1.23", "Al -2.51 0.05 -3.73", "Al 2.99 -1.53 -1.00", "Al -1.12 2.49 -3.73", "Al 0.36 0.10 -3.71", "Al 3.31 3.47 -1.33", "Al -2.54 -3.66 0.52", "Al 0.75 4.89 0.63"]}}, "lone_adatom": {"binding_against_the_free_atom_eV": {"r²SCAN+rVV10": 3.65, "RPBE": 3.6, "PBEsol": 4.52}, "in_r²SCAN+rVV10": {"each_atom's_nearest_in_the_slab_ang": ["Al 2.56, Al 2.57, Al 2.76, Al 2.90"], "heights_over_the_clean_slab's_highest_atom_but_H_ang": [1.86], "largest_move_of_a_slab_atom_but_H_ang": 0.32, "atoms'_Hirshfeld_moments_muB": [2.3], "moment_of_the_cell_muB": 2.4, "work_function_eV": 3.62}}, "free_atom's_unpaired_electrons": {"r²SCAN+rVV10": 5.0, "RPBE": 5.0, "PBEsol": 5.0, "r²SCAN+rVV10 in VASP": 5.0}, "bulk_metal_cohesive_energy_eV": {"r²SCAN+rVV10": 6.76, "RPBE": 6.39, "PBEsol": 7.7}, "clean_slab_in_r²SCAN+rVV10": {"work_function_eV": 4.14}, "other_runs": "Those of the lone adatom, the clean slab and the other references are in this pair's record of two atoms, and each smaller cluster's in its own.", "notes_on_the_results": {"doubts": ["With 6 Nb a learned potential gave a lower structure that came too near its periodic image, such as an endless chain, so a larger cell may hold a lower and longer shape.", "With 4, 5 and 6 Nb a reacted structure lies lower in r²SCAN+rVV10, so the intact ones that the energies use are only metastable.", "The program questioned the state or energy of the free atom in PBEsol (fractionally_occupied_shell)."]}, "run_times": ["search for a cluster's structures on the learned potential PET-MAD-S v1.6.0 (70 atoms): 746 s on 8 vCPUs (AMD EPYC).", "search for a cluster's structures on the learned potential PET-OMat-S v1.0.0 (70 atoms): 272 s on 8 vCPUs (Intel Xeon).", "r²SCAN+rVV10 points of a first look at a cluster (first steps chosen on PET-MAD-S v1.6.0, corrected to them), in our DFT code, 7 runs (70 atoms): 17 to 31 s each on one H100.", "r²SCAN+rVV10 points of a first look at a cluster (first steps chosen on PET-OMat-S v1.0.0, corrected to them), in our DFT code, 5 runs (70 atoms): 15 to 22 s each on one H100.", "r²SCAN+rVV10 points that relax a cluster (first steps chosen on PET-MAD-S v1.6.0, corrected to them), in our DFT code, 3 runs (70 atoms): 17 to 42 s each on one H100.", "r²SCAN+rVV10 points that relax a cluster, with the search for lower states (first steps chosen on PET-MAD-S v1.6.0, corrected to them), in our DFT code, 2 runs (70 atoms): 46 to 82 s each on one H100.", "r²SCAN+rVV10 points that relax a cluster, with the search for lower states (first steps chosen on PET-OMat-S v1.0.0, corrected to them), in our DFT code, 2 runs (70 atoms): 28 to 47 s each on one H100.", "RPBE points that relax a cluster, with the search for lower states (first steps chosen on PET-MAD-S v1.6.0, corrected to them), in our DFT code, 2 runs (70 atoms): 32 to 34 s each on one H100.", "PBEsol points that relax a cluster, with the search for lower states (first steps chosen on PET-MAD-S v1.6.0, corrected to them), in our DFT code, 2 runs (70 atoms): 26 to 31 s each on one H100.", "r²SCAN+rVV10 single points of a cluster lifted off its slab, with the search for lower states, in our DFT code, 2 runs (6 atoms): 27 to 30 s each on one H100."]}